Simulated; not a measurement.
{"formula": "ScZn3P3", "space_group": "P6_3/mmc", "property": "Seebeck coefficient against doping and temperature", "of": {"carriers": "holes"}, "method": {"name": "Boltzmann equation at a constant relaxation time, on r²SCAN's bands with spin–orbit coupling", "program": "The DFT code and BoltzTraP2 26.3.1", "known_error": "In our tests on 18 doped crystals with gaps under 1 eV in r²SCAN, it missed 76 measured coefficients by 24 μV/K in the median, and nine in ten by under 100. Our checks add no k-points between the lines that a note describes, so a value can occasionally be off by several times what they show, above all where many bands cross near an edge, as in a supercell."}, "notes": ["The undoped values hang on the gap, and the coefficient above all on the assumption that electrons and holes have the same relaxation time. At 300 K they hold only for a perfect crystal, since a real one's defects can outnumber so few carriers.", "Each mass is that of one parabolic band with as many holes and the same conductivity or Seebeck coefficient. Those are of the holes alone, and count the undoped crystal's own among them.", "The values without an axis are for grains of all orientations side by side.", "While one sign of carrier conducts, the coefficient depends on how the relaxation time changes with energy, and not on its length. The second set of values has scattering in proportion to the density of states, which in doped crystals missed measurements by more, nearly always falling short, and sometimes had the wrong sign.", "Doping only moves the Fermi level in the static crystal's bands, which is crude at 10²¹ per cm³. Phonon drag and polarons are left out, and whether the crystal can be so doped or so heated isn't calculated."], "caution": "Some of these results are doubtful; see the notes after them.", "structure": {"cell": {"a": 3.906, "c": 19.37}, "sites": [["Sc", "2a", 0, 0, 0], ["Zn", "2c", "1/3", "2/3", 0.25], ["Zn", "4f", "1/3", "2/3", 0.6263], ["P", "2d", "1/3", "2/3", 0.75], ["P", "4f", "1/3", "2/3", 0.079]], "relaxed_in": "r²SCAN", "starting_structure": "a guess, made by putting other elements into another crystal's structure, and relaxing or resizing it with learned potentials"}, "values": {"net_doping_per_cm3": [1e+18, 1e+19, 1e+20, 1e+21], "seebeck_coefficient_microvolt_per_K": {"300 K": [424, 242, 77, 34], "600 K": [64, 214, 147, 62], "900 K": [null, null, 175, 87]}, "seebeck_coefficient_with_scattering_by_density_of_states_microvolt_per_K": {"300 K": [358, 183, 40, 30], "600 K": [264, 236, 85, 37], "900 K": [176, 176, 121, 44]}, "seebeck_coefficient_by_axis_microvolt_per_K": {"a": {"300 K": [426, 245, 79, 37], "600 K": [37, 203, 146, 64], "900 K": [-7, 36, 170, 88]}, "c": {"300 K": [417, 229, null, null], "600 K": [null, null, null, null], "900 K": [null, null, null, null]}}, "conductivity_over_relaxation_time_1e18_per_ohm_m_s": {"300 K": [0.07, 0.7, 6.8, 39], "600 K": [0.59, 0.89, 6.0, 39], "900 K": [2.6, 2.7, 5.8, 38]}, "conductivity_over_relaxation_time_by_axis_1e18_per_ohm_m_s": {"a": {"300 K": [0.086, 0.86, 8.6, 49], "600 K": [0.77, 1.1, 7.5, 48], "900 K": [3.4, 3.5, 7.2, 47]}, "c": {"300 K": [0.039, 0.38, null, null], "600 K": [null, null, null, null], "900 K": [null, null, null, null]}}, "undoped_seebeck_coefficient_microvolt_per_K": {"300 K": 103, "600 K": 35, "900 K": null}, "undoped_seebeck_coefficient_with_scattering_by_density_of_states_microvolt_per_K": {"300 K": 508, "600 K": 265, "900 K": 176}, "undoped_seebeck_coefficient_by_axis_microvolt_per_K": {"a": {"300 K": 54, "600 K": 6, "900 K": -12}, "c": {"300 K": 397, "600 K": null, "900 K": null}}, "undoped_conductivity_over_relaxation_time_1e18_per_ohm_m_s": {"300 K": 0.01, "600 K": 0.58, "900 K": 2.6}, "undoped_conductivity_over_relaxation_time_by_axis_1e18_per_ohm_m_s": {"a": {"300 K": 0.013, "600 K": 0.76, "900 K": 3.4}, "c": {"300 K": 0.0044, "600 K": null, "900 K": null}}, "undoped_carriers_of_each_sign_per_cm3": {"300 K": 9.7e+16, "600 K": 5.6e+18, "900 K": 2.8e+19}, "fermi_level_below_the_valence_band_top_eV": {"300 K": [-0.05, 0.01, 0.13, 0.4], "600 K": [-0.08, -0.04, 0.1, 0.39], "900 K": [-0.06, -0.04, 0.06, 0.38]}, "conductivity_mass_in_electron_masses": {"300 K": [0.41, 0.4, 0.42, 0.71], "600 K": [0.43, 0.44, 0.47, 0.72], "900 K": [0.51, 0.51, 0.54, 0.74]}, "seebeck_mass_in_electron_masses": {"300 K": [0.62, 0.64, 0.58, 1.1], "600 K": [0.63, 0.63, 0.64, 1.1], "900 K": [null, null, 0.74, 1.0]}, "highest_power_factor_over_relaxation_time_1e10_W_per_m_K2_s": {"300 K": 5.6, "600 K": 16, "900 K": null}, "doping_at_that_power_factor_per_cm3": {"300 K": 7e+20, "600 K": 7e+20, "900 K": null}, "seebeck_coefficient_at_that_power_factor_microvolt_per_K": {"300 K": 44, "600 K": 75, "900 K": null}, "with_a_coefficient_of_at_least_100_microvolt_per_K": {"highest_power_factor_over_relaxation_time_1e10_W_per_m_K2_s": {"300 K": 5.3, "600 K": 13}, "doping_at_that_power_factor_per_cm3": {"300 K": 4e+19, "600 K": 3e+20}, "seebeck_coefficient_at_that_power_factor_microvolt_per_K": {"300 K": 145, "600 K": 101}}, "gap_of_these_bands_eV": 0.31}, "ground_state": {"method": "r²SCAN", "program": "dft", "energy_above_hull_meV_per_atom": 16, "magnetic_order": "none"}, "notes_on_the_results": {"notes": ["The undoped crystal's own electrons and holes change the coefficient by 10 μV/K or more up to 10¹⁹ per cm³ at 600 K and up to 10²⁰ at 900 K, and the second set's often at heavier doping and lower temperature too. Those values hang on the gap, and on giving electrons and holes the same relaxation time. r²SCAN usually makes a gap too narrow.", "The bands have a gap of 0.31 eV, against a gap of 0.32 eV without spin–orbit coupling.", "The sums count the calculated bands' states within 1.2 eV of the band edges, with BoltzTraP2's limit on the Fermi function's argument (fd._FD_XMAX) set to 60. For the second set, our script finds the mean squared velocity at each energy in bins of 0.005 meV, on up to eight randomly shifted k-meshes.", "BoltzTraP2 interpolated the bands from 335 k-points that symmetry leaves distinct, and misses further points near the edges by about 2 meV. The crystal's lattice planes lie up to 19.4 Å apart, so each k-point near a band edge was put on a line of 16 across the zone, at right angles to those planes. As a check, the sums were repeated with lines of half as many, and with a Fourier series that is smoother from one line to the next, each time with other random shifts. That changes the given tables of Seebeck coefficients and conductivities by 5% or less, with a coefficient's size taken as at least 86 μV/K and at most 500. Any that it changes by over 5%, or doesn't give, is null, as is an axis's coefficient wherever its conductivity is. So is any mass or power factor that rests on one, or itself changes by over 10%, or whose best doping isn't settled.", "The highest power factor is sought among the dopings of 10¹⁷ to 10²¹ per cm³ that give the coefficient the carriers' own sign, and leave the Fermi level within 0.5 eV of the gap. At 300 and 600 K its coefficient is under 100 μV/K in size, so the carriers' own conduction of heat would leave a poor thermoelectric.", "The remaining notes are on the crystal's structure and ground state.", "In r²SCAN, a gap as narrow as this crystal's is often half the real one, or less."]}, "run_times": {"this_property": ["r²SCAN+SOC single point with band energies, 3 runs (14 atoms, 128 k-points): from 10 s (bands at 28 k-points) to 43 s (bands at 78 k-points) on 16 vCPUs, summing to 90 s.", "r²SCAN+SOC single point with band energies (14 atoms, 128 k-points, bands at 208 k-points): 2.4 min on 16 vCPUs (Intel Xeon).", "BoltzTraP2, band interpolation and Boltzmann transport, 3 runs (14 atoms, 16 bands): from 11 s (187 irreducible k-points) to 28 s (335 irreducible k-points) on 4 vCPUs (AMD EPYC), summing to 66 s.", "Together these used 67 vCPU-minutes."]}}